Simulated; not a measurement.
{"material": "P-3m1 Co₂AlSi₂(0001) on I4₁/amd HfSiO₄(100)", "family": "metals on semiconductors and insulators", "design": {"substrate": "HfSiO4", "film": "Co2AlSi2", "fit": 1}, "method": "One abrupt interface between two stoichiometric slabs in vacuum, at 0 K, with the film strained to the substrate. Indices are on the axes of each space group's standard setting. Each crystal was relaxed beforehand in r²SCAN+rVV10 in VASP. The learned potential PET-MAD ranked its faces and endings, and with D3 chose the arrangement, and but for magnetic metals and some other magnets set the film's thinning and inner displacements and each slab's far face, which DFT holds as they are. r²SCAN+rVV10 in our DFT code (PAW, 480 eV, dipole correction) relaxed up to 6 Å on each side of the interface, and the same atoms of each slab alone, for up to three pairs of endings. The values are those of the pair with the highest work of separation less the cost of its two cuts, which is the potential's less what the bare slabs gain in DFT. Band edges are those of the unstrained bulk crystals in HSE06, plus any spin–orbit shift from r²SCAN in VASP, lined up by the atoms' potentials in each slab's middle, and followed to the interface along any field there.", "check_against_measurements": {"summary": "The barriers were compared with published measurements on 249 pairs, whatever face was measured and with a pair's two barriers related by its measured gap, and were 0.45 eV off for electrons and 0.53 for holes (root mean square), with the largest misses on wide gaps. Their differences between two substrates under one metal beat predicting none, though for electrons only narrowly without the gaps of over 5 eV, but those between two metals on one substrate didn't: they were 0.44 eV off against 0.38, though 70% of those measured at 0.2 eV or more had the right sign. The works were compared with those of 62 pairs, mostly from liquid drops on ceramics or glass and then raised by 28% (the median by which the solid metals' calculated surface energies exceed their liquids' measured surface tensions), and were 0.76 J/m² too high on average, most of all on nitrides, SiC and diamond, and their differences were worse than predicting none (1.04 against 0.54 J/m²). The dipole is unchecked. Where two metals' barriers were calculated to differ by 0.65 eV or more, the measured difference was typically a third of that, so a ranking of metals is the calculation's, and may not hold in real contacts. The 25 electron barriers that were calculated at 0.6 eV or less, with 1.5 eV or more for holes, were 0.5 eV too low on average. About a fifth of the library was added after this comparison: most of its magnets, ordered alloys and semimetals, every crystal of over 24 atoms, and those with Pr, Nd or a noble gas. Eleven electron barriers with those metals, seven of them Cr's, were then 0.77 eV off, or 0.43 without Cr on BN, which was 2.2 eV too low. Three more were stopped unfinished.", "properties": {"electron barrier": {"bar": "missed, with an error in a change of substrate of 0.63 eV, against a bar of 0.40 and 1.31 for predicting no change", "least_change_taken_as_resolved": "0.65 eV"}, "hole barrier": {"bar": "missed, with an error in a change of substrate of 0.80 eV, against a bar of 0.40 and 1.71 for predicting no change", "least_change_taken_as_resolved": "0.8 eV"}}, "failed": {"a barrier's change between two metals on one substrate": "an error of 0.44 eV, against a bar of 0.40 and 0.38 for predicting no change", "work of separation": "an error in a change of 1.04 J/m², against a bar of 0.45 and 0.54 for predicting no change"}}, "known_limit": "Against measurements of liquid metals on crystals with a gap, this method's works of separation did worse than predicting no change. They are those of ideal, clean faces, and can be many times the measured ones, above all on diamond, SiC and nitrides.", "warnings": ["Nothing tests how far the two crystals would react in time, or whether this interface could be grown. Other faces, endings or oxygen contents can give very different values."], "substrate": {"formula": "HfSiO4", "space_group": "I4_1/amd", "lattice_lengths_A": [6.557, 6.557, 5.963], "face": "(100)", "cells_in_the_ending": 1, "outer_planes_before_relaxing": "O₂, Hf₂Si₂O₄ at 1.2 Å, O₂ at 2.4 Å", "on_the_relaxed_bare_face": "each element's outermost atom lies at a depth of 0.0 Å for O, 1.1 Å for Si and 1.2 Å for Hf", "hse06_gap_eV": 7.29, "r2scan_rvv10_gap_without_spin_orbit_coupling_eV": 6.06, "spin_orbit_coupling_included": true, "bare_ionisation_energy_eV": 9.15, "bare_electron_affinity_eV": 1.86}, "film": {"formula": "Co2AlSi2", "space_group": "P-3m1", "lattice_lengths_A": [3.884, 3.884, 4.58], "face": "(0001)", "cells_in_the_ending": 1, "outer_planes_before_relaxing": "Si, Co at 0.9 Å, Al at 1.6 Å, Co at 2.3 Å", "on_the_relaxed_bare_face": "each element's outermost atom lies at a depth of 0.0 Å for Si, 0.8 Å for Co and 1.5 Å for Al", "note": "The lattice lengths are the unstrained crystal's, and the bare levels the strained film's.", "bare_work_function_eV": 5.11}, "fit": "6 cells of Co₂AlSi₂(0001) on 2 of HfSiO₄(100), with [1-100] along [010], in 78.2 Å² and 234 atoms; the film is strained by +2.4% and −2.5% in the plane and +0.3% along its normal", "values": {"electron_barrier_eV": 2.28, "hole_barrier_eV": 5.01, "work_of_separation_J_per_m2": 0.74, "shortest_distance_across_A": 1.78, "interface_dipole_eV": 0.96}, "standard_errors": {}, "definitions": {"electron_barrier_eV": "The substrate's conduction edge less the Fermi level.", "hole_barrier_eV": "The Fermi level less the substrate's valence edge.", "work_of_separation_J_per_m2": "The energy to part the interface into two relaxed slabs, with the film still strained.", "shortest_distance_across_A": "The shortest distance between an atom of the substrate and one of the film.", "interface_dipole_eV": "How far joining raises the film's levels against the substrate's, from where a common vacuum level puts them."}, "search": ["the learned potential PET-MAD, with D3's dispersion, relaxed 32 placings, and has a work of separation of 0.98 J/m² for this one", "HfSiO₄ ends, before relaxing and in one cell of its face, in O₂, Hf₂Si₂O₄ at 1.2 Å, O₂ at 2.4 Å", "Co₂AlSi₂ ends, before relaxing and in one cell of its face, in Si, Co at 0.9 Å, Al at 1.6 Å, Co at 2.3 Å"], "other_endings": [], "bonding": "shortest distance across 1.78 Å (Si–O, the film's atom first); contacts within 1.17 times their covalent radii and 0.7 Å of both atoms' shortest: Si–O 5.1 per nm² at 1.78–1.84 Å, Si–Hf 2.6 per nm² at 2.88 Å", "structure": {"cell_A": [[0.0, 6.557, 0.0], [-11.925, 0.0, 0.0], [0.0, 0.0, 46.08]], "symbols": "O O Hf Hf Si Si O O O O O O O O Hf Hf Si Si O O O O O O O O Hf Hf Si Si O O O O O O O O Hf Hf Si Si O O O O O O O O Hf Hf Si Si O O O O O O O O Hf Hf Si Si O O O O O O O O Hf Hf Si Si O O O O O O O O Hf Hf Si Si O O O O O O O O Hf Hf Si Si O O O O O O O O Hf Hf Si Si O O O O O O O O Hf Hf Si Si O O O O O O O O Hf Hf Si Si O O O O O O Si Co Al Co Si Si Co Al Co Si Si Co Al Co Si Si Co Al Co Si Si Co Al Co Si Si Co Al Co Si Si Co Al Co Si Si Co Al Co Si Si Co Al Co Si Si Co Al Co Si Si Co Al Co Si Si Co Al Co Si Si Co Al Co Si Si Co Al Co Si Si Co Al Co Si Si Co Al Co Si Si Co Al Co Si Si Co Al Co Si", "substrate_atoms": 144, "positions_from_the_learned_potential_A": [[-1.24, 3.28, 6.72], [-0.25, 0.0, 6.72], [-4.54, 6.56, 7.96], [-2.91, 3.28, 7.96], [-6.0, 3.28, 7.78], [-1.46, 6.55, 7.78], [-4.85, 2.09, 7.77], [-2.6, 1.18, 7.78], [-4.85, 4.46, 7.77], [-2.6, 5.37, 7.77], [-0.48, 6.56, 9.13], [-1.02, 3.28, 9.13], [-4.08, 6.56, 9.98], [-3.38, 3.28, 9.98], [-1.47, 3.28, 11.18], [-5.98, 6.56, 11.18], [-2.99, 6.56, 11.19], [-4.46, 3.28, 11.19], [-1.92, 5.34, 11.19], [-5.53, 4.49, 11.19], [-1.92, 1.21, 11.19], [-5.54, 2.06, 11.19], [-3.4, 3.28, 12.4], [-4.06, 6.56, 12.4], [-1.08, 3.28, 13.25], [-0.41, 6.56, 13.25], [-4.47, 6.56, 14.47], [-2.98, 3.28, 14.47], [-5.96, 3.28, 14.47], [-1.49, 6.56, 14.47], [-4.89, 2.07, 14.47], [-2.57, 1.21, 14.47], [-4.89, 4.49, 14.47], [-2.57, 5.34, 14.47], [-0.41, 0.0, 15.68], [-1.08, 3.28, 15.68], [-4.06, 6.56, 16.53], [-3.4, 3.28, 16.53], [-1.49, 3.28, 17.75], [-5.96, 6.56, 17.75], [-2.98, 6.56, 17.75], [-4.47, 3.28, 17.75], [-1.9, 5.34, 17.75], [-5.55, 4.49, 17.75], [-1.9, 1.21, 17.75], [-5.55, 2.07, 17.75], [-3.4, 3.28, 18.96], [-4.06, 6.56, 18.96], [-1.08, 3.28, 19.81], [-0.41, 6.56, 19.81], [-4.48, 0.0, 21.0], [-2.98, 3.28, 21.0], [-5.96, 3.28, 21.01], [-1.49, 6.56, 21.01], [-4.89, 2.07, 21.05], [-2.57, 1.21, 21.05], [-4.89, 4.49, 21.05], [-2.57, 5.35, 21.05], [-0.41, 6.56, 22.22], [-1.05, 3.28, 22.26], [-4.09, 6.56, 23.15], [-3.37, 3.28, 23.14], [-1.46, 3.27, 24.31], [-6.0, 6.54, 24.31], [-2.92, 6.54, 24.26], [-4.53, 3.26, 24.26], [-1.84, 5.33, 24.26], [-5.59, 4.49, 24.24], [-1.87, 1.21, 24.24], [-5.61, 2.05, 24.27], [-3.66, 3.2, 25.61], [-3.79, 6.47, 25.62], [-7.2, 3.28, 6.72], [-6.21, 0.0, 6.72], [-10.51, 6.56, 7.96], [-8.87, 3.28, 7.96], [-0.04, 3.28, 7.78], [-7.42, 6.55, 7.78], [-10.82, 2.09, 7.77], [-8.56, 1.18, 7.78], [-10.82, 4.46, 7.77], [-8.56, 5.37, 7.77], [-6.44, 6.56, 9.13], [-6.98, 3.28, 9.13], [-10.04, 6.56, 9.98], [-9.34, 3.28, 9.98], [-7.43, 3.28, 11.18], [-0.02, 6.56, 11.18], [-8.95, 6.56, 11.19], [-10.43, 3.28, 11.19], [-7.88, 5.34, 11.19], [-11.5, 4.49, 11.19], [-7.88, 1.21, 11.19], [-11.5, 2.06, 11.19], [-9.36, 3.28, 12.4], [-10.02, 6.56, 12.4], [-7.04, 3.28, 13.25], [-6.38, 6.56, 13.25], [-10.43, 6.56, 14.47], [-8.94, 3.28, 14.47], [-11.92, 3.28, 14.47], [-7.45, 6.56, 14.47], [-10.85, 2.07, 14.47], [-8.53, 1.21, 14.47], [-10.85, 4.49, 14.47], [-8.53, 5.34, 14.47], [-6.38, 0.0, 15.68], [-7.04, 3.28, 15.68], [-10.02, 6.56, 16.53], [-9.36, 3.28, 16.53], [-7.45, 3.28, 17.75], [-11.92, 6.56, 17.75], [-8.94, 6.56, 17.75], [-10.43, 3.28, 17.75], [-7.87, 5.34, 17.75], [-11.51, 4.49, 17.75], [-7.87, 1.21, 17.75], [-11.51, 2.07, 17.75], [-9.36, 3.28, 18.96], [-10.02, 6.56, 18.96], [-7.04, 3.28, 19.81], [-6.38, 6.56, 19.81], [-10.42, 0.0, 20.98], [-8.96, 3.28, 20.98], [-11.92, 3.28, 21.02], [-7.45, 0.0, 21.02], [-10.85, 2.07, 21.03], [-8.52, 1.21, 21.03], [-10.85, 4.49, 21.03], [-8.53, 5.35, 21.03], [-6.4, 6.56, 22.26], [-7.04, 3.28, 22.22], [-10.02, 0.01, 23.1], [-9.35, 3.29, 23.1], [-7.45, 3.28, 24.22], [-0.0, 0.01, 24.23], [-8.96, 6.55, 24.32], [-10.41, 3.28, 24.33], [-7.89, 5.35, 24.31], [-11.49, 4.48, 24.33], [-7.89, 1.21, 24.33], [-11.49, 2.07, 24.31], [-9.24, 3.24, 25.48], [-10.14, 6.52, 25.47], [-4.71, 0.88, 39.36], [-6.7, 6.34, 38.61], [-4.71, 5.26, 37.94], [-4.71, 0.89, 37.06], [-6.7, 6.38, 36.27], [-4.71, 0.87, 34.84], [-6.7, 6.35, 34.0], [-4.71, 5.26, 33.26], [-4.71, 0.9, 32.51], [-6.7, 6.37, 31.66], [-4.71, 0.88, 30.27], [-6.7, 6.33, 29.41], [-4.74, 5.27, 28.57], [-4.73, 0.96, 28.05], [-6.73, 6.43, 27.11], [-8.69, 0.88, 39.36], [-10.67, 6.34, 38.61], [-8.69, 5.26, 37.94], [-8.69, 0.89, 37.06], [-10.68, 6.38, 36.27], [-8.69, 0.87, 34.84], [-10.67, 6.35, 34.0], [-8.69, 5.26, 33.26], [-8.69, 0.9, 32.51], [-10.68, 6.38, 31.68], [-8.69, 0.88, 30.28], [-10.68, 6.39, 29.47], [-8.66, 5.26, 28.52], [-8.69, 0.93, 28.05], [-10.64, 6.34, 27.15], [-6.7, 4.16, 39.36], [-8.69, 3.07, 38.61], [-6.7, 1.98, 37.94], [-6.7, 4.17, 37.06], [-8.69, 3.1, 36.27], [-6.7, 4.15, 34.84], [-8.69, 3.07, 34.0], [-6.7, 1.98, 33.26], [-6.7, 4.18, 32.51], [-8.68, 3.1, 31.68], [-6.7, 4.16, 30.22], [-8.68, 3.11, 29.47], [-6.71, 1.99, 28.64], [-6.68, 4.12, 27.8], [-8.72, 3.05, 27.15], [-0.74, 0.88, 39.36], [-2.72, 6.34, 38.61], [-0.74, 5.26, 37.94], [-0.74, 0.89, 37.06], [-2.73, 6.38, 36.27], [-0.74, 0.87, 34.84], [-2.72, 6.35, 34.0], [-0.74, 5.26, 33.26], [-0.74, 0.9, 32.51], [-2.71, 6.38, 31.68], [-0.74, 0.88, 30.22], [-2.72, 6.39, 29.46], [-0.73, 5.27, 28.64], [-0.75, 0.84, 27.8], [-2.8, 6.34, 27.13], [-10.68, 4.16, 39.36], [-0.74, 3.07, 38.61], [-10.68, 1.98, 37.94], [-10.68, 4.17, 37.06], [-0.74, 3.1, 36.27], [-10.68, 4.15, 34.84], [-0.74, 3.07, 34.0], [-10.67, 1.98, 33.26], [-10.67, 4.18, 32.51], [-0.74, 3.09, 31.66], [-10.68, 4.15, 30.28], [-0.74, 3.05, 29.41], [-10.7, 1.99, 28.52], [-10.67, 4.21, 28.05], [-0.71, 3.15, 27.11], [-2.73, 4.16, 39.36], [-4.71, 3.07, 38.61], [-2.73, 1.98, 37.94], [-2.72, 4.17, 37.06], [-4.71, 3.1, 36.27], [-2.73, 4.15, 34.84], [-4.71, 3.07, 34.0], [-2.72, 1.98, 33.26], [-2.72, 4.18, 32.51], [-4.72, 3.1, 31.68], [-2.73, 4.16, 30.28], [-4.71, 3.11, 29.46], [-2.7, 1.99, 28.57], [-2.7, 4.23, 28.05], [-4.63, 3.06, 27.13]], "relaxed_positions_A": [[-1.24, 3.28, 6.72], [-0.25, 0.0, 6.72], [-4.54, 6.56, 7.96], [-2.91, 3.28, 7.96], [-6.0, 3.28, 7.78], [-1.46, 6.55, 7.78], [-4.85, 2.09, 7.77], [-2.6, 1.18, 7.78], [-4.85, 4.46, 7.77], [-2.6, 5.37, 7.77], [-0.48, 6.56, 9.13], [-1.02, 3.28, 9.13], [-4.08, 6.56, 9.98], [-3.38, 3.28, 9.98], [-1.47, 3.28, 11.18], [-5.98, 6.56, 11.18], [-2.99, 6.56, 11.19], [-4.46, 3.28, 11.19], [-1.92, 5.34, 11.19], [-5.53, 4.49, 11.19], [-1.92, 1.21, 11.19], [-5.54, 2.06, 11.19], [-3.4, 3.28, 12.4], [-4.06, 6.56, 12.4], [-1.08, 3.28, 13.25], [-0.41, 6.56, 13.25], [-4.47, 6.56, 14.47], [-2.98, 3.28, 14.47], [-5.96, 3.28, 14.47], [-1.49, 6.56, 14.47], [-4.89, 2.07, 14.47], [-2.57, 1.21, 14.47], [-4.89, 4.49, 14.47], [-2.57, 5.34, 14.47], [-0.41, 0.0, 15.68], [-1.08, 3.28, 15.68], [-4.06, 6.56, 16.53], [-3.4, 3.28, 16.53], [-1.49, 3.28, 17.75], [-5.96, 6.56, 17.75], [-2.98, 6.56, 17.75], [-4.47, 3.28, 17.75], [-1.9, 5.34, 17.75], [-5.55, 4.49, 17.75], [-1.9, 1.21, 17.75], [-5.55, 2.07, 17.75], [-3.4, 3.28, 18.96], [-4.06, 6.56, 18.96], [-1.08, 3.28, 19.81], [-0.41, 6.56, 19.81], [-4.48, -0.0, 21.04], [-2.97, 3.28, 21.04], [-5.96, 3.28, 21.02], [-1.49, 6.56, 21.02], [-4.89, 2.07, 21.04], [-2.57, 1.21, 21.03], [-4.89, 4.49, 21.03], [-2.56, 5.34, 21.04], [-0.39, 6.55, 22.22], [-1.07, 3.27, 22.25], [-4.08, 6.55, 23.12], [-3.37, 3.27, 23.12], [-1.47, 3.26, 24.36], [-5.98, 6.54, 24.36], [-2.93, 6.53, 24.24], [-4.53, 3.25, 24.24], [-1.85, 5.32, 24.23], [-5.58, 4.48, 24.2], [-1.87, 1.2, 24.2], [-5.61, 2.04, 24.23], [-3.63, 3.17, 25.58], [-3.82, 6.45, 25.58], [-7.2, 3.28, 6.72], [-6.21, 0.0, 6.72], [-10.51, 6.56, 7.96], [-8.87, 3.28, 7.96], [-0.04, 3.28, 7.78], [-7.42, 6.55, 7.78], [-10.82, 2.09, 7.77], [-8.56, 1.18, 7.78], [-10.82, 4.46, 7.77], [-8.56, 5.37, 7.77], [-6.44, 6.56, 9.13], [-6.98, 3.28, 9.13], [-10.04, 6.56, 9.98], [-9.34, 3.28, 9.98], [-7.43, 3.28, 11.18], [-0.02, 6.56, 11.18], [-8.95, 6.56, 11.19], [-10.43, 3.28, 11.19], [-7.88, 5.34, 11.19], [-11.5, 4.49, 11.19], [-7.88, 1.21, 11.19], [-11.5, 2.06, 11.19], [-9.36, 3.28, 12.4], [-10.02, 6.56, 12.4], [-7.04, 3.28, 13.25], [-6.38, 6.56, 13.25], [-10.43, 6.56, 14.47], [-8.94, 3.28, 14.47], [-11.92, 3.28, 14.47], [-7.45, 6.56, 14.47], [-10.85, 2.07, 14.47], [-8.53, 1.21, 14.47], [-10.85, 4.49, 14.47], [-8.53, 5.34, 14.47], [-6.38, 0.0, 15.68], [-7.04, 3.28, 15.68], [-10.02, 6.56, 16.53], [-9.36, 3.28, 16.53], [-7.45, 3.28, 17.75], [-11.92, 6.56, 17.75], [-8.94, 6.56, 17.75], [-10.43, 3.28, 17.75], [-7.87, 5.34, 17.75], [-11.51, 4.49, 17.75], [-7.87, 1.21, 17.75], [-11.51, 2.07, 17.75], [-9.36, 3.28, 18.96], [-10.02, 6.56, 18.96], [-7.04, 3.28, 19.81], [-6.38, 6.56, 19.81], [-10.42, -0.0, 21.02], [-8.95, 3.28, 21.02], [-11.93, 3.28, 21.03], [-7.45, -0.0, 21.03], [-10.85, 2.06, 21.02], [-8.53, 1.21, 21.02], [-10.85, 4.49, 21.02], [-8.53, 5.34, 21.02], [-6.38, 6.55, 22.25], [-7.06, 3.28, 22.22], [-10.02, 0.01, 23.09], [-9.36, 3.29, 23.09], [-7.44, 3.28, 24.26], [-0.01, -0.0, 24.26], [-8.95, 6.55, 24.32], [-10.42, 3.27, 24.32], [-7.88, 5.34, 24.3], [-11.5, 4.48, 24.31], [-7.88, 1.2, 24.31], [-11.5, 2.06, 24.3], [-9.24, 3.22, 25.46], [-10.13, 6.5, 25.46], [-4.72, 0.88, 39.42], [-6.7, 6.34, 38.67], [-4.72, 5.26, 38.0], [-4.72, 0.89, 37.12], [-6.7, 6.38, 36.33], [-4.72, 0.87, 34.9], [-6.7, 6.35, 34.06], [-4.72, 5.26, 33.32], [-4.72, 0.9, 32.57], [-6.71, 6.37, 31.7], [-4.71, 0.89, 30.32], [-6.7, 6.32, 29.46], [-4.75, 5.28, 28.61], [-4.74, 0.98, 28.06], [-6.75, 6.43, 27.14], [-8.69, 0.88, 39.42], [-10.68, 6.34, 38.67], [-8.69, 5.26, 38.0], [-8.69, 0.89, 37.12], [-10.68, 6.38, 36.33], [-8.69, 0.87, 34.9], [-10.68, 6.35, 34.06], [-8.69, 5.26, 33.32], [-8.69, 0.9, 32.57], [-10.68, 6.38, 31.73], [-8.71, 0.88, 30.32], [-10.7, 6.39, 29.51], [-8.65, 5.26, 28.55], [-8.69, 0.94, 28.07], [-10.59, 6.35, 27.18], [-6.71, 4.16, 39.42], [-8.69, 3.07, 38.67], [-6.7, 1.98, 38.0], [-6.7, 4.17, 37.12], [-8.69, 3.1, 36.33], [-6.71, 4.15, 34.9], [-8.69, 3.07, 34.06], [-6.7, 1.98, 33.32], [-6.7, 4.18, 32.57], [-8.69, 3.11, 31.73], [-6.71, 4.16, 30.28], [-8.68, 3.12, 29.51], [-6.72, 2.0, 28.75], [-6.68, 4.1, 27.77], [-8.78, 3.07, 27.18], [-0.74, 0.88, 39.42], [-2.73, 6.34, 38.67], [-0.74, 5.26, 38.0], [-0.74, 0.89, 37.12], [-2.73, 6.38, 36.33], [-0.74, 0.87, 34.9], [-2.73, 6.35, 34.06], [-0.74, 5.26, 33.32], [-0.74, 0.9, 32.57], [-2.72, 6.39, 31.72], [-0.74, 0.89, 30.28], [-2.72, 6.4, 29.5], [-0.72, 5.28, 28.75], [-0.77, 0.82, 27.78], [-2.88, 6.39, 27.16], [-10.68, 4.16, 39.42], [-0.74, 3.07, 38.67], [-10.68, 1.98, 38.0], [-10.68, 4.17, 37.12], [-0.74, 3.1, 36.33], [-10.68, 4.15, 34.9], [-0.74, 3.07, 34.06], [-10.68, 1.98, 33.32], [-10.68, 4.18, 32.57], [-0.74, 3.09, 31.71], [-10.66, 4.16, 30.32], [-0.75, 3.04, 29.46], [-10.72, 1.98, 28.55], [-10.68, 4.22, 28.07], [-0.7, 3.16, 27.14], [-2.73, 4.16, 39.42], [-4.72, 3.07, 38.67], [-2.73, 1.98, 38.0], [-2.73, 4.17, 37.12], [-4.72, 3.1, 36.33], [-2.73, 4.15, 34.9], [-4.72, 3.07, 34.06], [-2.73, 1.98, 33.32], [-2.73, 4.18, 32.57], [-4.72, 3.11, 31.72], [-2.74, 4.17, 30.32], [-4.73, 3.12, 29.5], [-2.7, 2.0, 28.61], [-2.7, 4.26, 28.07], [-4.57, 3.11, 27.16]], "largest_force_eV_per_A": 0.042}, "run_times": ["structure search with the learned potential PET-MAD and D3 (234 atoms): 547 s on 16 vCPUs (AMD EPYC).", "r²SCAN+rVV10 potentials and edges of a bulk crystal in our DFT code (12 atoms): 7 s on 16 vCPUs (AMD EPYC).", "HSE06 band edges of a bulk crystal in our DFT code (12 atoms): 29 s on 16 vCPUs (Intel Xeon).", "r²SCAN+rVV10 relaxation of a slab in our DFT code, 3 runs (90 to 234 atoms): 52 to 1,881 s each on 16 vCPUs (AMD EPYC).", "r²SCAN+rVV10 single point of a slab in our DFT code (234 atoms): 578 s on 60 vCPUs (Intel Xeon).", "r²SCAN+rVV10 single point of a slab in our DFT code, 2 runs (90 to 144 atoms): 78 to 188 s each on 16 vCPUs (AMD EPYC)."]}